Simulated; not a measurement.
{"formula": "Ba2Y2Ge4O13", "space_group": "C2/c", "property": "Bader charges", "method": {"name": "r²SCAN, with Bader's analysis of the density", "program": "our DFT code", "known_error": "In our tests on over 100 crystals, our DFT code's and VASP's mean charges of an element differed by 0.01 e in the median, and by about 0.3 e at most, in perchlorates, where our DFT code's match a calculation with all the electrons."}, "notes": ["A Bader charge is not an oxidation state: in a salt it's usually smaller, and in an alloy it also counts how the atoms share the space.", "Our own script averages the atoms' charges, and gives any maximum of the density on a bond between two like atoms of a non-metal or metalloid to those atoms.", "The remaining notes are on the crystal's structure and ground state.", "The gap in r²SCAN is typically 20 to 30% too narrow, by our tests."], "values": {"mean_charges_e": {"Ba": 1.66, "Y": 2.3, "Ge": 2.43, "O": -1.36}, "mean_basin_volumes_Å3": {"Ba": 24.1, "Y": 12.5, "Ge": 7.9, "O": 15.1}}, "structure": {"cell": {"a": 12.972, "b": 5.357, "c": 17.991, "beta": 105.04}, "sites": [["Ba", "8f", 0.1566, 0.0043, 0.3327], ["Y", "8f", 0.1127, 0.0099, 0.0858], ["Ge", "8f", 0.0656, 0.4572, 0.6822], ["Ge", "8f", 0.1226, 0.4688, 0.4638], ["O", "4e", 0, 0.6643, 0.25], ["O", "8f", 0.0203, 0.3313, 0.9045], ["O", "8f", 0.0673, 0.1696, 0.4677], ["O", "8f", 0.0749, 0.2236, 0.1876], ["O", "8f", 0.1623, 0.3902, 0.0531], ["O", "8f", 0.1738, 0.2607, 0.6932], ["O", "8f", 0.213, 0.4435, 0.4075]], "relaxed_in": "r²SCAN", "starting_structure": "a guess, made by putting other elements into another crystal's structure, and relaxing or resizing it with learned potentials"}, "ground_state": {"method": "r²SCAN", "program": "our DFT code", "energy_above_hull_meV_per_atom": 0, "magnetic_order": "none"}, "run_times": {"this_property": ["Our DFT code, r²SCAN single point with Bader charges (42 atoms, 80 k-points): 32 s on 16 vCPUs (AMD EPYC)."]}}